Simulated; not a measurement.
{"formula": "Zr5Si3Sb", "space_group": "P6_3/mcm", "property": "plasma frequency and Fermi velocity", "method": {"name": "r²SCAN", "program": "The DFT code and BoltzTraP2 26.3.1", "known_error": "In our tests on 28 metals, its plasma frequencies missed the measured ones by 13% in the median and were mostly too high, most of all in the magnets Fe and FeSn, at 1.7 and 2.6 times the measured."}, "notes": ["BoltzTraP2 interpolated the bands from 360 irreducible k-points. The sums over the Fermi surface are at 300 K, without spin–orbit coupling. The plasma frequency is Drude's, unscreened. All electrons are taken to have one mean free path λ, which isn't calculated. Correlations that make electrons heavier are left out."], "caution": "The crystal's structure or ground state is in some doubt; see the notes after the results.", "values": {"plasma_frequency_eV": 2.68, "rms_fermi_velocity_1e5_m_per_s": 3.93, "resistivity_times_mean_free_path_1e-16_ohm_m2": 29.1, "lowest_plasma_frequency_eV": 2.08, "highest_plasma_frequency_eV": 3.59, "resistivity_times_mean_free_path_along_best_axis_1e-16_ohm_m2": 17.5, "resistivity_times_mean_free_path_along_worst_axis_1e-16_ohm_m2": 43.5}, "structure": {"cell": {"a": 8.38, "c": 5.785}, "sites": [["Zr", "4d", "1/3", "2/3", 0], ["Zr", "6g", 0.2892, 0, 0.25], ["Si", "6g", 0.611, 0, 0.25], ["Sb", "2b", 0, 0, 0]], "relaxed_in": "r²SCAN", "starting_structure": "a guess, made by putting other elements into a known structure and scaling its cell"}, "ground_state": {"method": "r²SCAN", "program": "dft", "energy_above_hull_meV_per_atom": 214, "magnetic_order": "none"}, "notes_on_the_results": {"notes": ["The plasma frequency is 2.08 eV in the ab plane and 3.59 along c, with a root mean square of 2.68. On their own k-mesh, these sums have 0.35 states per eV and atom at the Fermi level.", "The resistivity times λ is 43.5 × 10⁻¹⁶ Ω m² in the ab plane and 17.5 along c, with a harmonic mean of 29.1.", "The remaining notes are on the crystal's structure and ground state.", "The crystal's relaxation moved far from the starting structure."]}, "run_times": {"this_property": ["r²SCAN single point with band energies, 7 runs (18 atoms, 175 k-points): from 11 s (bands at 35 k-points) to 35 s (bands at 320 k-points) on 16 vCPUs, summing to 3.0 min.", "BoltzTraP2, band interpolation and Boltzmann transport, 4 runs (18 atoms, 8 bands): from 3 s (35 irreducible k-points) to 3 s (360 irreducible k-points) on 4 vCPUs (AMD EPYC), summing to 12 s.", "Together these used 49 vCPU-minutes."]}}